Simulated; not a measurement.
{"formula": "RbNa(NH2)2", "space_group": "Pnma", "property": "effective masses", "method": {"name": "r²SCAN+rVV10 without spin–orbit coupling or phonons, as the bare bands' conductivity masses, averaged over each edge's carriers at 300 K", "program": "The DFT code and BoltzTraP2 26.3.1", "known_error": "In our tests against HSE06 with spin–orbit coupling, r²SCAN's mean masses were 8% off for the electrons of 12 semiconductors and 13% off for the holes of nine, which were mostly too light."}, "notes": ["A carrier's mass is the harmonic mean over directions.", "The distance to the next band is the least at one k-point, among the states within 0.1 eV of the edge.", "The remaining notes are on the crystal's structure and ground state.", "The gap in r²SCAN+rVV10 is typically 20 to 30% too narrow, by our tests."], "structure": {"cell": {"a": 7.521, "b": 3.98, "c": 12.694}, "sites": [["Rb", "4c", 0.1542, 0.25, 0.2292], ["Na", "4c", 0.3541, 0.25, 0.4998], ["N", "4c", 0.1081, 0.25, 0.6244], ["N", "4c", 0.1197, 0.25, 0.8929], ["H", "4c", 0.1056, 0.25, 0.8126], ["H", "4c", 0.2555, 0.25, 0.9008], ["H", "8d", 0.0467, 0.0519, 0.5874]], "relaxed_in": "r²SCAN+rVV10", "starting_structure": "a guess, made by putting other elements into another crystal's structure, and relaxing or resizing it with learned potentials"}, "values": {"electron_mass_mₑ": 0.45, "electron_masses_by_direction_mₑ": {"along c": 0.43, "along b": 0.43, "along a": 0.5}, "electron_density_of_states_mass_mₑ": 0.45, "effective_density_of_conduction_states_at_300_K_per_cm3": 7.5e+18, "conduction_bottom_at": "Γ", "distance_to_the_next_conduction_band_eV": 0.89, "hole_mass_mₑ": 2.3, "hole_masses_by_direction_mₑ": {"along b": 0.86, "along c": 9.9, "along a": 17}, "hole_density_of_states_mass_mₑ": 3.9, "effective_density_of_valence_states_at_300_K_per_cm3": 1.9e+20, "valence_top_at": "Γ", "distance_to_the_next_valence_band_eV": 0.0}, "ground_state": {"method": "r²SCAN+rVV10", "program": "dft", "energy_above_hull_meV_per_atom": 0, "magnetic_order": "none"}, "run_times": {"this_property": ["r²SCAN+rVV10 single point with band energies, 6 runs (32 atoms, 24 k-points): from 7 s (bands at 9 k-points) to 23 s (bands at 320 k-points) on 16 vCPUs, summing to 85 s.", "BoltzTraP2, band interpolation and Boltzmann transport (32 atoms, 9 bands, 369 irreducible k-points): 12 s on 4 vCPUs (AMD EPYC).", "Together these used 23 vCPU-minutes."]}}